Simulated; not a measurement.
{"material": "P6/mmm TiB₂(10-11) on Pnma Sb₂Se₃(100)", "family": "metals on semiconductors and insulators", "design": {"substrate": "Sb2Se3", "film": "TiB2", "fit": 1}, "method": "One abrupt interface between two stoichiometric slabs in vacuum, at 0 K, with the film strained to the substrate. Indices are on the axes of each space group's standard setting. Each crystal was relaxed beforehand in r²SCAN+rVV10 in VASP. The learned potential PET-MAD ranked its faces and endings, and with D3 chose the arrangement, and but for magnetic metals and some other magnets set the film's thinning and inner displacements and each slab's far face, which DFT holds as they are. r²SCAN+rVV10 in our DFT code (PAW, 480 eV, dipole correction) relaxed up to 6 Å on each side of the interface, and the same atoms of each slab alone, for up to three pairs of endings. The values are those of the pair with the highest work of separation less the cost of its two cuts, which is the potential's less what the bare slabs gain in DFT. Band edges are those of the unstrained bulk crystals in HSE06, plus any spin–orbit shift from r²SCAN in VASP, lined up by the atoms' potentials in each slab's middle, and followed to the interface along any field there.", "check_against_measurements": {"summary": "The barriers were compared with published measurements on 249 pairs, whatever face was measured and with a pair's two barriers related by its measured gap, and were 0.45 eV off for electrons and 0.53 for holes (root mean square), with the largest misses on wide gaps. Their differences between two substrates under one metal beat predicting none, though for electrons only narrowly without the gaps of over 5 eV, but those between two metals on one substrate didn't: they were 0.44 eV off against 0.38, though 70% of those measured at 0.2 eV or more had the right sign. The works were compared with those of 62 pairs, mostly from liquid drops on ceramics or glass and then raised by 28% (the median by which the solid metals' calculated surface energies exceed their liquids' measured surface tensions), and were 0.76 J/m² too high on average, most of all on nitrides, SiC and diamond, and their differences were worse than predicting none (1.04 against 0.54 J/m²). The dipole is unchecked. Where two metals' barriers were calculated to differ by 0.65 eV or more, the measured difference was typically a third of that, so a ranking of metals is the calculation's, and may not hold in real contacts. The 25 electron barriers that were calculated at 0.6 eV or less, with 1.5 eV or more for holes, were 0.5 eV too low on average. About a fifth of the library was added after this comparison: most of its magnets, ordered alloys and semimetals, every crystal of over 24 atoms, and those with Pr, Nd or a noble gas. Eleven electron barriers with those metals, seven of them Cr's, were then 0.77 eV off, or 0.43 without Cr on BN, which was 2.2 eV too low. Three more were stopped unfinished.", "properties": {"electron barrier": {"bar": "missed, with an error in a change of substrate of 0.63 eV, against a bar of 0.40 and 1.31 for predicting no change", "least_change_taken_as_resolved": "0.65 eV"}, "hole barrier": {"bar": "missed, with an error in a change of substrate of 0.80 eV, against a bar of 0.40 and 1.71 for predicting no change", "least_change_taken_as_resolved": "0.8 eV"}}, "failed": {"a barrier's change between two metals on one substrate": "an error of 0.44 eV, against a bar of 0.40 and 0.38 for predicting no change", "work of separation": "an error in a change of 1.04 J/m², against a bar of 0.45 and 0.54 for predicting no change"}}, "known_limit": "Against measurements of liquid metals on crystals with a gap, this method's works of separation did worse than predicting no change. They are those of ideal, clean faces, and can be many times the measured ones, above all on diamond, SiC and nitrides.", "warnings": ["Nothing tests how far the two crystals would react in time, or whether this interface could be grown. Other faces, endings or oxygen contents can give very different values."], "caution": "Some of these results are doubtful; see the notes after them.", "substrate": {"formula": "Sb2Se3", "space_group": "Pnma", "lattice_lengths_A": [11.993, 3.991, 11.636], "face": "(100)", "cells_in_the_ending": 1, "outer_planes_before_relaxing": "Se, SbSe at 0.9 Å, SbSe at 2.0 Å, SbSe at 3.0 Å", "on_the_relaxed_bare_face": "each element's outermost atom lies at a depth of 0.0 Å for Se and 0.9 Å for Sb", "hse06_gap_eV": 1.34, "r2scan_rvv10_gap_without_spin_orbit_coupling_eV": 1.12, "spin_orbit_coupling_included": true, "bare_ionisation_energy_eV": 5.47, "bare_electron_affinity_eV": 4.13}, "film": {"formula": "TiB2", "space_group": "P6/mmm", "lattice_lengths_A": [3.026, 3.026, 3.219], "face": "(10-11)", "cells_in_the_ending": 1, "outer_planes_before_relaxing": "B, Ti at 0.3 Å, B at 0.7 Å, B at 2.0 Å", "on_the_relaxed_bare_face": "each element's outermost atom lies at a depth of 0.0 Å for B and 0.3 Å for Ti", "note": "The lattice lengths are the unstrained crystal's, and the bare levels the strained film's.", "bare_work_function_eV": 4.61}, "fit": "8 cells of TiB₂(10-11) on 2 of Sb₂Se₃(100), with [10-1-2] along [010], in 92.9 Å² and 224 atoms; the film is strained by −3.8% and −3.9% in the plane and +0.7% along its normal", "values": {"electron_barrier_eV": 0.47, "hole_barrier_eV": 0.87, "work_of_separation_J_per_m2": 1.64, "shortest_distance_across_A": 2.01, "interface_dipole_eV": 0.0}, "standard_errors": {}, "definitions": {"electron_barrier_eV": "The substrate's conduction edge less the Fermi level.", "hole_barrier_eV": "The Fermi level less the substrate's valence edge.", "work_of_separation_J_per_m2": "The energy to part the interface into two relaxed slabs, with the film still strained.", "shortest_distance_across_A": "The shortest distance between an atom of the substrate and one of the film.", "interface_dipole_eV": "How far joining raises the film's levels against the substrate's, from where a common vacuum level puts them."}, "search": ["the learned potential PET-MAD, with D3's dispersion, relaxed 32 placings, and has a work of separation of 1.98 J/m² for this one", "Sb₂Se₃ ends, before relaxing and in one cell of its face, in Se, SbSe at 0.9 Å, SbSe at 2.0 Å, SbSe at 3.0 Å", "TiB₂ ends, before relaxing and in one cell of its face, in B, Ti at 0.3 Å, B at 0.7 Å, B at 2.0 Å"], "other_endings": [], "bonding": "shortest distance across 2.01 Å (B–Se, the film's atom first); contacts within 1.17 times their covalent radii and 0.7 Å of both atoms' shortest: B–Se 4.3 per nm² at 2.01–2.03 Å, B–Sb 4.3 per nm² at 2.28–2.42 Å, Ti–Se 7.5 per nm² at 2.49–2.66 Å, Ti–Sb 3.2 per nm² at 2.93–3.43 Å", "structure": {"cell_A": [[7.983, 0.0, 0.0], [0.0, 11.636, 0.0], [0.0, 0.0, 50.4]], "symbols": "Se Sb Se Se Sb Sb Se Se Sb Se Se Sb Se Se Sb Sb Se Se Sb Se Se Sb Se Se Sb Sb Se Se Sb Se Se Sb Se Se Sb Sb Se Se Sb Se Se Sb Se Se Sb Sb Se Se Sb Se Se Sb Se Se Sb Sb Se Se Sb Se Se Sb Se Se Sb Sb Se Se Sb Se Se Sb Se Se Sb Sb Se Se Sb Se B Ti B B Ti B B Ti B B Ti B B Ti B B Ti B B Ti B B Ti B B Ti B B Ti B B Ti B B Ti B B Ti B B Ti B B Ti B B Ti B B Ti B B Ti B B Ti B B Ti B B Ti B B Ti B B Ti B B Ti B B Ti B B Ti B B Ti B B Ti B B Ti B B Ti B B Ti B B Ti B B Ti B B Ti B B Ti B B Ti B B Ti B B Ti B B Ti B B Ti B B Ti B B Ti B B Ti B B Ti B B Ti B B Ti B B Ti B B Ti B", "substrate_atoms": 80, "positions_from_the_learned_potential_A": [[0.99, 2.22, 7.3], [2.99, 0.53, 8.17], [2.99, 5.28, 8.11], [1.0, 10.08, 9.29], [0.99, 4.04, 9.36], [2.99, 7.88, 10.28], [2.99, 1.49, 10.55], [0.99, 6.42, 11.38], [0.99, 11.21, 11.62], [2.99, 9.39, 12.45], [1.0, 3.57, 13.4], [2.99, 5.38, 14.18], [2.99, 0.63, 14.39], [1.0, 7.3, 15.28], [1.0, 2.0, 15.56], [2.99, 9.64, 16.28], [2.99, 4.33, 16.56], [1.0, 11.0, 17.45], [1.0, 6.26, 17.66], [2.99, 8.07, 18.44], [1.0, 2.25, 19.4], [2.99, 0.44, 20.18], [2.99, 5.18, 20.39], [1.0, 10.15, 21.28], [1.0, 3.82, 21.56], [2.99, 7.81, 22.28], [2.99, 1.49, 22.56], [1.0, 6.45, 23.45], [1.0, 11.2, 23.66], [2.99, 9.39, 24.44], [1.11, 3.75, 25.21], [2.91, 6.69, 26.47], [3.65, 0.1, 26.69], [0.75, 7.56, 27.55], [1.23, 2.33, 27.38], [2.57, 10.85, 30.12], [3.06, 4.8, 28.36], [7.04, 0.85, 30.56], [1.12, 5.9, 29.75], [2.96, 7.94, 30.55], [4.99, 2.22, 7.3], [6.98, 0.53, 8.17], [6.98, 5.28, 8.11], [4.99, 10.08, 9.29], [4.98, 4.04, 9.36], [6.98, 7.88, 10.28], [6.98, 1.49, 10.55], [4.99, 6.42, 11.38], [4.98, 11.21, 11.62], [6.99, 9.39, 12.45], [4.99, 3.57, 13.4], [6.99, 5.38, 14.18], [6.99, 0.63, 14.39], [4.99, 7.3, 15.28], [4.99, 2.0, 15.56], [6.99, 9.64, 16.28], [6.99, 4.33, 16.56], [4.99, 11.0, 17.45], [4.99, 6.26, 17.66], [6.99, 8.07, 18.44], [4.99, 2.25, 19.4], [6.99, 0.44, 20.18], [6.99, 5.18, 20.39], [4.99, 10.15, 21.28], [4.99, 3.82, 21.56], [6.99, 7.81, 22.28], [6.99, 1.49, 22.56], [4.99, 6.45, 23.45], [4.99, 11.2, 23.66], [6.99, 9.39, 24.44], [5.03, 3.51, 25.45], [7.04, 5.19, 26.03], [7.38, 0.55, 26.71], [4.92, 7.88, 27.74], [5.32, 1.97, 27.48], [5.06, 10.33, 28.52], [7.39, 4.03, 28.48], [2.95, 2.04, 30.51], [5.27, 5.06, 30.61], [7.09, 9.16, 30.58], [1.36, 7.93, 43.1], [7.71, 9.38, 42.76], [1.96, 9.38, 42.58], [3.0, 9.38, 41.11], [1.28, 7.93, 40.75], [3.55, 7.93, 40.43], [0.61, 9.38, 39.06], [2.88, 9.38, 38.73], [1.15, 7.93, 38.38], [2.21, 7.93, 37.02], [0.49, 9.39, 36.68], [2.75, 9.38, 36.35], [7.8, 7.93, 34.99], [2.09, 7.93, 34.66], [0.35, 9.38, 34.3], [1.4, 9.38, 32.93], [7.65, 7.91, 32.66], [1.9, 7.93, 32.28], [1.36, 10.84, 43.1], [7.71, 0.66, 42.76], [1.96, 0.66, 42.58], [3.0, 0.66, 41.11], [1.28, 10.84, 40.75], [3.55, 10.84, 40.43], [0.61, 0.66, 39.06], [2.88, 0.66, 38.73], [1.15, 10.84, 38.38], [2.21, 10.84, 37.02], [0.49, 0.66, 36.68], [2.75, 0.66, 36.34], [7.8, 10.84, 34.97], [2.09, 10.84, 34.65], [0.35, 0.66, 34.28], [1.4, 0.65, 32.91], [7.66, 10.83, 32.54], [1.95, 10.83, 32.31], [5.35, 9.38, 43.1], [3.72, 10.84, 42.76], [5.96, 10.84, 42.58], [7.0, 10.84, 41.11], [5.28, 9.38, 40.75], [7.54, 9.38, 40.43], [4.61, 10.84, 39.06], [6.87, 10.84, 38.73], [5.14, 9.38, 38.38], [6.2, 9.38, 37.02], [4.48, 10.84, 36.68], [6.74, 10.84, 36.34], [3.81, 9.38, 34.98], [6.08, 9.38, 34.63], [4.36, 10.84, 34.28], [5.39, 10.83, 32.83], [3.66, 9.38, 32.64], [5.9, 9.36, 32.2], [1.36, 2.11, 43.1], [7.71, 3.57, 42.76], [1.96, 3.57, 42.58], [3.0, 3.57, 41.11], [1.28, 2.11, 40.75], [3.55, 2.11, 40.43], [0.61, 3.57, 39.06], [2.88, 3.57, 38.73], [1.15, 2.11, 38.38], [2.21, 2.11, 37.02], [0.49, 3.56, 36.68], [2.75, 3.56, 36.35], [7.8, 2.11, 34.98], [2.09, 2.11, 34.64], [0.36, 3.57, 34.29], [1.4, 3.58, 32.85], [7.65, 2.12, 32.63], [1.91, 2.1, 32.24], [5.35, 0.66, 43.1], [3.72, 2.11, 42.76], [5.96, 2.11, 42.58], [7.0, 2.11, 41.11], [5.28, 0.66, 40.75], [7.54, 0.66, 40.43], [4.61, 2.11, 39.06], [6.87, 2.11, 38.73], [5.14, 0.66, 38.38], [6.2, 0.66, 37.02], [4.48, 2.11, 36.68], [6.74, 2.11, 36.34], [3.81, 0.66, 34.97], [6.08, 0.66, 34.62], [4.35, 2.11, 34.29], [5.39, 2.12, 32.89], [3.66, 0.66, 32.62], [5.89, 0.67, 32.2], [1.36, 5.02, 43.1], [7.71, 6.47, 42.76], [1.96, 6.48, 42.58], [3.0, 6.47, 41.11], [1.28, 5.02, 40.75], [3.55, 5.02, 40.43], [0.61, 6.47, 39.06], [2.88, 6.47, 38.73], [1.15, 5.02, 38.38], [2.21, 5.02, 37.02], [0.48, 6.47, 36.69], [2.75, 6.47, 36.35], [7.81, 5.02, 34.98], [2.08, 5.02, 34.66], [0.36, 6.47, 34.31], [1.41, 6.46, 32.9], [7.66, 5.03, 32.61], [1.96, 5.03, 32.27], [5.35, 3.57, 43.1], [3.72, 5.02, 42.76], [5.96, 5.02, 42.58], [7.0, 5.02, 41.11], [5.28, 3.57, 40.75], [7.54, 3.57, 40.43], [4.61, 5.02, 39.06], [6.87, 5.02, 38.73], [5.14, 3.56, 38.38], [6.2, 3.56, 37.02], [4.47, 5.02, 36.69], [6.74, 5.02, 36.35], [3.8, 3.56, 34.98], [6.07, 3.56, 34.66], [4.33, 5.02, 34.33], [5.44, 5.02, 33.03], [3.68, 3.59, 32.6], [5.97, 3.58, 32.29], [5.35, 6.47, 43.1], [3.72, 7.93, 42.76], [5.96, 7.93, 42.58], [7.0, 7.93, 41.11], [5.28, 6.47, 40.75], [7.54, 6.47, 40.43], [4.61, 7.93, 39.06], [6.87, 7.93, 38.73], [5.14, 6.47, 38.38], [6.2, 6.47, 37.02], [4.48, 7.93, 36.68], [6.74, 7.93, 36.35], [3.8, 6.48, 34.99], [6.07, 6.47, 34.67], [4.35, 7.93, 34.3], [5.39, 7.92, 32.9], [3.67, 6.45, 32.62], [5.97, 6.47, 32.32]], "relaxed_positions_A": [[0.99, 2.22, 7.3], [2.99, 0.53, 8.17], [2.99, 5.28, 8.11], [1.0, 10.08, 9.29], [0.99, 4.04, 9.36], [2.99, 7.88, 10.28], [2.99, 1.49, 10.55], [0.99, 6.42, 11.38], [0.99, 11.21, 11.62], [2.99, 9.39, 12.45], [1.0, 3.57, 13.4], [2.99, 5.38, 14.18], [2.99, 0.63, 14.39], [1.0, 7.3, 15.28], [1.0, 2.0, 15.56], [2.99, 9.64, 16.28], [2.99, 4.33, 16.56], [1.0, 11.0, 17.45], [1.0, 6.26, 17.66], [2.99, 8.07, 18.44], [1.0, 2.25, 19.4], [2.99, 0.44, 20.18], [2.99, 5.18, 20.39], [1.0, 10.15, 21.28], [1.0, 3.82, 21.56], [2.99, 7.81, 22.28], [2.99, 1.49, 22.56], [1.0, 6.45, 23.45], [1.0, 11.2, 23.66], [2.99, 9.39, 24.44], [1.14, 3.7, 25.15], [2.93, 6.69, 26.44], [3.61, 0.11, 26.64], [0.78, 7.59, 27.53], [1.24, 2.31, 27.36], [2.49, 10.85, 30.1], [3.07, 4.78, 28.3], [7.03, 0.86, 30.58], [1.18, 5.9, 29.72], [2.97, 7.92, 30.57], [4.99, 2.22, 7.3], [6.98, 0.53, 8.17], [6.98, 5.28, 8.11], [4.99, 10.08, 9.29], [4.98, 4.04, 9.36], [6.98, 7.88, 10.28], [6.98, 1.49, 10.55], [4.99, 6.42, 11.38], [4.98, 11.21, 11.62], [6.99, 9.39, 12.45], [4.99, 3.57, 13.4], [6.99, 5.38, 14.18], [6.99, 0.63, 14.39], [4.99, 7.3, 15.28], [4.99, 2.0, 15.56], [6.99, 9.64, 16.28], [6.99, 4.33, 16.56], [4.99, 11.0, 17.45], [4.99, 6.26, 17.66], [6.99, 8.07, 18.44], [4.99, 2.25, 19.4], [6.99, 0.44, 20.18], [6.99, 5.18, 20.39], [4.99, 10.15, 21.28], [4.99, 3.82, 21.56], [6.99, 7.81, 22.28], [6.99, 1.49, 22.56], [4.99, 6.45, 23.45], [4.99, 11.2, 23.66], [6.99, 9.39, 24.44], [5.06, 3.55, 25.4], [7.13, 5.18, 26.0], [7.36, 0.55, 26.72], [4.92, 7.9, 27.73], [5.3, 2.0, 27.43], [5.0, 10.35, 28.51], [7.4, 4.02, 28.42], [2.96, 2.0, 30.51], [5.3, 5.04, 30.65], [7.07, 9.17, 30.58], [1.36, 7.92, 43.14], [7.71, 9.38, 42.8], [1.97, 9.38, 42.62], [3.01, 9.38, 41.15], [1.29, 7.92, 40.79], [3.55, 7.92, 40.47], [0.62, 9.38, 39.1], [2.88, 9.38, 38.77], [1.15, 7.92, 38.42], [2.21, 7.92, 37.06], [0.48, 9.38, 36.71], [2.75, 9.38, 36.37], [7.8, 7.93, 35.01], [2.09, 7.93, 34.67], [0.35, 9.38, 34.3], [1.4, 9.38, 32.93], [7.65, 7.9, 32.67], [1.9, 7.93, 32.29], [1.36, 10.83, 43.14], [7.71, 0.65, 42.8], [1.97, 0.65, 42.62], [3.01, 0.65, 41.15], [1.29, 10.83, 40.79], [3.55, 10.83, 40.47], [0.62, 0.65, 39.1], [2.88, 0.65, 38.77], [1.15, 10.83, 38.42], [2.21, 10.83, 37.06], [0.48, 0.65, 36.7], [2.75, 0.65, 36.37], [7.79, 10.84, 34.98], [2.09, 10.83, 34.68], [0.35, 0.65, 34.28], [1.41, 0.65, 32.92], [7.66, 10.83, 32.56], [1.95, 10.83, 32.32], [5.35, 9.38, 43.14], [3.72, 10.83, 42.8], [5.96, 10.83, 42.62], [7.0, 10.83, 41.15], [5.28, 9.38, 40.79], [7.54, 9.38, 40.47], [4.61, 10.83, 39.1], [6.87, 10.83, 38.77], [5.15, 9.38, 38.42], [6.2, 9.38, 37.06], [4.48, 10.83, 36.7], [6.75, 10.83, 36.37], [3.81, 9.38, 34.99], [6.08, 9.37, 34.64], [4.37, 10.83, 34.3], [5.38, 10.83, 32.84], [3.66, 9.38, 32.67], [5.89, 9.35, 32.22], [1.36, 2.11, 43.14], [7.71, 3.56, 42.8], [1.97, 3.56, 42.62], [3.01, 3.56, 41.15], [1.29, 2.11, 40.79], [3.55, 2.11, 40.47], [0.62, 3.56, 39.1], [2.88, 3.56, 38.77], [1.15, 2.11, 38.42], [2.21, 2.11, 37.06], [0.49, 3.55, 36.71], [2.75, 3.56, 36.38], [7.8, 2.11, 34.99], [2.09, 2.1, 34.65], [0.37, 3.56, 34.31], [1.4, 3.57, 32.86], [7.65, 2.13, 32.63], [1.9, 2.1, 32.24], [5.35, 0.65, 43.14], [3.72, 2.11, 42.8], [5.96, 2.11, 42.62], [7.0, 2.11, 41.15], [5.28, 0.65, 40.79], [7.54, 0.65, 40.47], [4.61, 2.11, 39.1], [6.87, 2.11, 38.77], [5.15, 0.65, 38.42], [6.2, 0.65, 37.06], [4.48, 2.1, 36.71], [6.75, 2.1, 36.37], [3.81, 0.65, 34.99], [6.08, 0.66, 34.64], [4.35, 2.11, 34.31], [5.39, 2.12, 32.92], [3.66, 0.65, 32.66], [5.88, 0.67, 32.22], [1.36, 5.02, 43.14], [7.71, 6.47, 42.8], [1.97, 6.47, 42.62], [3.01, 6.47, 41.15], [1.29, 5.02, 40.79], [3.55, 5.02, 40.47], [0.62, 6.47, 39.1], [2.88, 6.47, 38.77], [1.15, 5.02, 38.42], [2.21, 5.01, 37.06], [0.49, 6.47, 36.72], [2.75, 6.47, 36.38], [7.8, 5.01, 35.01], [2.08, 5.01, 34.68], [0.36, 6.47, 34.33], [1.4, 6.46, 32.92], [7.65, 5.03, 32.68], [1.95, 5.02, 32.28], [5.35, 3.56, 43.14], [3.72, 5.02, 42.8], [5.96, 5.02, 42.62], [7.0, 5.02, 41.15], [5.28, 3.56, 40.79], [7.54, 3.56, 40.47], [4.61, 5.02, 39.1], [6.87, 5.02, 38.77], [5.15, 3.56, 38.42], [6.2, 3.56, 37.06], [4.47, 5.01, 36.72], [6.75, 5.01, 36.38], [3.8, 3.55, 35.0], [6.07, 3.56, 34.69], [4.34, 5.01, 34.35], [5.43, 5.02, 33.06], [3.68, 3.58, 32.61], [5.98, 3.58, 32.33], [5.35, 6.47, 43.14], [3.72, 7.92, 42.8], [5.96, 7.93, 42.62], [7.0, 7.92, 41.15], [5.28, 6.47, 40.79], [7.54, 6.47, 40.47], [4.61, 7.92, 39.1], [6.87, 7.92, 38.77], [5.15, 6.47, 38.42], [6.2, 6.47, 37.06], [4.48, 7.93, 36.71], [6.74, 7.93, 36.38], [3.8, 6.47, 35.01], [6.07, 6.47, 34.69], [4.35, 7.92, 34.31], [5.39, 7.91, 32.92], [3.67, 6.45, 32.63], [5.98, 6.46, 32.35]], "largest_force_eV_per_A": 0.022}, "notes_on_the_results": {"warnings": ["The joined cell has rearranged, moving an atom of Se in Sb₂Se₃ by 3.5 Å, and another search could end elsewhere.", "The crystals have begun to react or mix, and the values include that. These atoms have lost at least half of their shortest bonds to their own crystal, and are bonded to the other: 3 Se of Sb₂Se₃ (from Sb to B) and 1 Sb of Sb₂Se₃ (from Se to B)."]}, "run_times": ["structure search with the learned potential PET-MAD and D3 (224 atoms): 388 s on 16 vCPUs (Intel Xeon).", "r²SCAN+rVV10 potentials and edges of a bulk crystal in our DFT code (20 atoms): 27 s on 16 vCPUs (AMD EPYC).", "HSE06 band edges of a bulk crystal in our DFT code (20 atoms): 43 s on 16 vCPUs (AMD EPYC).", "r²SCAN+rVV10 relaxation of a slab in our DFT code, 3 runs (80 to 224 atoms): 115 to 738 s each on 16 vCPUs (AMD EPYC, Intel Xeon).", "r²SCAN+rVV10 single point of a slab in our DFT code (224 atoms): 401 s on 60 vCPUs (Intel Xeon).", "r²SCAN+rVV10 single point of a slab in our DFT code, 2 runs (80 to 144 atoms): 132 to 199 s each on 16 vCPUs (AMD EPYC, Intel Xeon)."]}